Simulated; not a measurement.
{"material": "amorphous Si₃₉Mg₂₈La₁₇Al₁₆ oxide", "family": "silicate, aluminate and oxynitride glasses", "design": {"Al": 16, "Mg": 28, "Sr": 0, "La": 17, "Y": 0, "Sc": 0, "Ta": 0, "Ti": 0, "nitrogen": 0}, "nominal_atomic_percent": {"Si": 15.26, "Mg": 10.96, "La": 6.65, "Al": 6.26, "O": 60.86}, "method": "One small cell of this glass, which a learned potential quenched from the melt. r²SCAN in the DFT code relaxed the atoms without spin, in a cell whose volume the potential had set, and HSE06 was run on the result. A gap lies between a cell's highest filled and lowest empty levels at Γ, so tail and defect states count. The formation energy is from the elements' crystals and O₂ and N₂ molecules, with no correction. The quench is many orders of magnitude faster than any real melt's, and the glass has no hydrogen or pores, so a deposited film may be denser or lighter. This composition may crystallise or unmix when it is really melted.", "check_against_measurements": "None of these values has been checked against measurements.", "atoms_in_the_cell": {"Al": 5, "La": 5, "Mg": 9, "O": 48, "Si": 12}, "shows_crystalline_order": false, "formation_energy_ev_per_atom": -3.113, "r2scan_gap_ev": 4.395, "hse06_gap_ev": 5.463, "relaxation": {"converged": true, "steps": 6, "energy_change_ev": -0.097, "largest_force_left_ev_per_angstrom": 0.04}, "structure_from_the_learned_potential": {"cubic_cell_side_angstrom": 10.153, "positions_angstrom": {"Al": [[6.44, 0.335, 1.588], [1.119, 4.369, 2.996], [2.099, 7.878, 10.09], [0.535, 3.669, 6.045], [8.629, 8.459, 2.69]], "La": [[2.139, 0.533, 6.952], [4.806, 9.426, 3.993], [0.364, 7.013, 5.68], [8.827, 0.465, 5.233], [3.874, 4.483, 6.015]], "Mg": [[6.85, 6.446, 7.989], [6.059, 9.823, 6.844], [0.104, 2.725, 0.396], [0.675, 5.065, 8.876], [7.909, 5.154, 0.461], [3.296, 0.513, 0.828], [5.229, 7.911, 0.356], [4.396, 3.283, 2.527], [8.68, 3.932, 3.307]], "O": [[7.199, 0.285, 0.032], [5.832, 4.904, 7.184], [1.92, 5.842, 2.677], [0.717, 5.205, 6.972], [4.898, 9.664, 1.301], [9.268, 2.855, 6.777], [3.42, 6.701, 6.694], [1.757, 3.622, 9.643], [8.101, 6.612, 6.44], [7.372, 9.657, 2.831], [4.544, 5.339, 2.535], [9.384, 9.097, 9.374], [2.809, 8.456, 8.624], [3.399, 7.054, 0.822], [6.145, 0.963, 5.314], [9.214, 1.557, 9.009], [0.694, 6.907, 9.647], [2.125, 0.762, 2.612], [7.79, 0.024, 7.554], [6.958, 2.8, 8.268], [3.587, 7.633, 3.486], [10.018, 3.964, 1.879], [8.603, 7.426, 4.115], [2.817, 1.226, 9.115], [6.297, 6.146, 4.356], [4.178, 9.293, 6.634], [5.362, 7.769, 8.438], [6.281, 7.185, 1.841], [6.185, 4.913, 9.745], [3.243, 0.968, 4.831], [9.145, 7.502, 1.373], [0.426, 9.245, 6.189], [1.685, 9.253, 0.915], [9.125, 4.036, 9.292], [10.025, 1.084, 1.308], [0.146, 4.518, 4.489], [6.575, 8.523, 5.443], [2.129, 2.986, 6.433], [2.467, 3.228, 3.418], [4.274, 3.386, 8.509], [8.231, 6.663, 9.318], [10.137, 9.333, 3.12], [7.215, 4.753, 2.295], [7.872, 2.46, 4.196], [5.8, 1.635, 2.696], [3.815, 2.527, 0.854], [5.253, 3.387, 4.402], [0.648, 1.713, 4.704]], "Si": [[7.343, 7.148, 5.138], [8.338, 0.151, 9.067], [6.288, 2.159, 4.218], [2.096, 1.71, 3.98], [6.141, 5.872, 2.735], [8.593, 2.886, 8.248], [5.822, 3.976, 8.514], [3.137, 2.77, 9.56], [0.784, 10.143, 1.966], [9.357, 7.586, 9.951], [3.33, 6.515, 2.384], [3.954, 7.947, 7.569]]}}, "structure_relaxed_by_dft": {"cubic_cell_side_angstrom": 10.153, "positions_angstrom": {"Al": [[6.454, 0.334, 1.598], [1.113, 4.326, 2.987], [2.097, 7.853, 10.106], [0.523, 3.734, 6.064], [8.652, 8.477, 2.699]], "La": [[2.119, 0.595, 6.962], [4.767, 9.42, 3.969], [0.346, 7.088, 5.722], [8.844, 0.474, 5.181], [3.845, 4.537, 5.993]], "Mg": [[6.825, 6.438, 8.001], [6.054, 9.827, 6.82], [0.12, 2.71, 0.392], [0.684, 5.059, 8.879], [7.919, 5.114, 0.43], [3.309, 0.518, 0.813], [5.215, 7.905, 0.355], [4.393, 3.263, 2.55], [8.667, 3.979, 3.327]], "O": [[7.232, 0.282, 0.048], [5.807, 4.898, 7.163], [1.931, 5.783, 2.638], [0.708, 5.265, 6.985], [4.906, 9.657, 1.297], [9.282, 2.866, 6.772], [3.424, 6.744, 6.696], [1.783, 3.65, 9.661], [8.059, 6.613, 6.443], [7.404, 9.682, 2.841], [4.554, 5.318, 2.525], [9.394, 9.081, 9.357], [2.804, 8.452, 8.652], [3.407, 7.019, 0.813], [6.181, 0.958, 5.303], [9.231, 1.541, 8.985], [0.686, 6.89, 9.663], [2.184, 0.719, 2.621], [7.769, 10.135, 7.562], [6.974, 2.801, 8.249], [3.559, 7.607, 3.471], [9.994, 3.947, 1.877], [8.585, 7.491, 4.154], [2.772, 1.25, 9.151], [6.325, 6.12, 4.326], [4.152, 9.341, 6.682], [5.354, 7.765, 8.448], [6.248, 7.201, 1.84], [6.207, 4.904, 9.699], [3.266, 0.992, 4.856], [9.131, 7.516, 1.375], [0.402, 9.303, 6.242], [1.697, 9.219, 0.931], [9.141, 4.01, 9.281], [10.089, 1.069, 1.31], [0.155, 4.52, 4.484], [6.464, 8.475, 5.441], [2.105, 3.04, 6.457], [2.467, 3.196, 3.41], [4.282, 3.361, 8.498], [8.232, 6.647, 9.318], [0.015, 9.328, 3.14], [7.224, 4.768, 2.263], [7.861, 2.486, 4.165], [5.774, 1.617, 2.711], [3.836, 2.537, 0.86], [5.234, 3.372, 4.413], [0.671, 1.677, 4.683]], "Si": [[7.311, 7.15, 5.135], [8.35, 0.14, 9.054], [6.284, 2.164, 4.226], [2.116, 1.685, 3.975], [6.142, 5.878, 2.71], [8.603, 2.873, 8.233], [5.822, 3.965, 8.484], [3.146, 2.781, 9.575], [0.824, 10.125, 1.982], [9.351, 7.579, 9.952], [3.333, 6.482, 2.372], [3.95, 7.976, 7.587]]}}, "run_times": ["a learned potential's quench at 7 K/ps in LAMMPS, 4 melts to a run, 4 runs (401 atoms): 3,106 to 3,146 s each on 4 vCPUs (Intel Xeon).", "a learned potential's quench of 6 small cells in LAMMPS (79 atoms): 165 s on 4 vCPUs (Intel Xeon).", "r²SCAN relaxation, 6 runs (77 to 79 atoms): 24 to 43 s each on 16 vCPUs (AMD EPYC, Intel Xeon).", "r²SCAN single point, 6 runs (77 to 79 atoms): 5 to 9 s each on 16 vCPUs (AMD EPYC, Intel Xeon).", "HSE06 single point, 6 runs (77 to 79 atoms): 11 to 27 s each on 16 vCPUs (AMD EPYC, Intel Xeon)."]}